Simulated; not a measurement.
{"material": "R-3 MgPSe₃(0001) on P3₁21 GeO₂(10-10)", "family": "junctions of semiconductors and insulators", "design": {"substrate": "GeO2 P3_121", "film": "MgPSe3", "fit": 1}, "method": "One abrupt interface between two stoichiometric slabs in vacuum, at 0 K, with the film strained to the substrate. Indices are on the axes of each space group's standard setting. Each crystal was relaxed beforehand in r²SCAN+rVV10 in VASP. The learned potential PET-MAD ranked its faces and endings, and with D3 chose the arrangement, and but for magnetic metals and some other magnets set the film's thinning and inner displacements and each slab's far face, which DFT holds as they are. r²SCAN+rVV10 in our DFT code (PAW, 480 eV, dipole correction) relaxed up to 6 Å on each side of the interface, and the same atoms of each slab alone, for up to three pairs of endings. The values are those of the pair whose joined cell has the lowest energy in that DFT, once their unlike far faces are allowed for. The joined cells have the same atoms, and what one far face costs more than another is taken from single points of the same method, on slabs as wide as one repeat of the ending, which have those far faces, as the potential relaxed them, under the same top. Band edges are those of the unstrained bulk crystals in HSE06, plus any spin–orbit shift, lined up by the atoms' potentials in each slab's middle, and followed to the interface along any field there. The spin–orbit shifts of GeO₂ and MgPSe₃ are from r²SCAN in VASP.", "check_against_measurements": {"summary": "The valence offsets were compared with published measurements on 103 pairs, whatever face was measured, and the conduction offsets on 40, many of them derived from measured gaps. They were 0.91 and 0.93 eV off (root mean square). Half of the valence offsets were within 0.38 eV, but 19 missed by over 1 eV, and the worst by 3.9 eV. Sorted afterwards, those with a face that is said to be made neutral by a partly filled plane, or with a warning of a field, did no better than predicting no change, and those with a gap of over 6 eV were about 1.2 eV off. The work and the dipole are unchecked. About a fifth of the library was added after this comparison: most of its magnets, ordered alloys and semimetals, every crystal of over 24 atoms, and those with Pr, Nd or a noble gas.", "properties": {"valence offset": {"bar": "missed, with a mean error in a change of 0.92 eV, against a bar of 0.35 and 1.76 for predicting no change", "least_change_taken_as_resolved": "0.95 eV"}, "conduction offset": {"bar": "missed, with a mean error in a change of 0.70 eV, against a bar of 0.35 and 1.42 for predicting no change", "least_change_taken_as_resolved": "0.95 eV"}}}, "known_limit": "Our DFT code often warns that a k-mesh, which is shifted off Γ, lacks the crystal's symmetry. For 107 bulk crystals with that warning, the HSE06 gaps were within 0.1 eV of VASP's. Its effect on the slabs is untested.", "warnings": ["Nothing tests how far the two crystals would react in time, or whether this interface could be grown. Other faces, endings or oxygen contents can give very different values."], "caution": "Some of these results are doubtful; see the notes after them.", "substrate": {"formula": "GeO2", "space_group": "P3_121", "lattice_lengths_A": [4.927, 4.927, 5.651], "face": "(10-10)", "cells_in_the_ending": 1, "outer_planes_before_relaxing": "O, Ge at 0.4 Å, O at 0.7 Å, O at 1.7 Å", "on_the_relaxed_bare_face": "each element's outermost atom lies at a depth of 0.0 Å for O and 0.9 Å for Ge", "hse06_gap_eV": 5.43, "r2scan_rvv10_gap_without_spin_orbit_coupling_eV": 4.14, "spin_orbit_coupling_included": true, "bare_ionisation_energy_eV": 9.72, "bare_electron_affinity_eV": 4.29}, "film": {"formula": "MgPSe3", "space_group": "R-3", "lattice_lengths_A": [6.392, 6.392, 20.19], "face": "(0001)", "cells_in_the_ending": 1, "outer_planes_before_relaxing": "Se₃, P at 0.6 Å, Mg₂ at 1.7 Å, P at 2.8 Å", "on_the_relaxed_bare_face": "each element's outermost atom lies at a depth of 0.0 Å for Se, 0.6 Å for P and 1.7 Å for Mg", "note": "The lattice lengths are the unstrained crystal's, and the bare levels the strained film's.", "hse06_gap_eV": 3.0, "r2scan_rvv10_gap_without_spin_orbit_coupling_eV": 2.45, "spin_orbit_coupling_included": true, "bare_ionisation_energy_eV": 6.69, "bare_electron_affinity_eV": 3.69}, "fit": "3 cells of MgPSe₃(0001) on 4 of GeO₂(10-10), with [1-100] along [0001], in 111.4 Å² and 270 atoms; the film is strained by +2.8% and +2.1% in the plane and −1.2% along its normal", "values": {"valence_offset_eV": 3.03, "conduction_offset_eV": 0.6, "work_of_separation_J_per_m2": 0.19, "shortest_distance_across_A": 3.14, "interface_dipole_eV": -0.0, "alignment": "staggered (type II), with the lower conduction edge in GeO₂ and the higher valence edge in MgPSe₃"}, "standard_errors": {}, "definitions": {"valence_offset_eV": "The film's valence edge less the substrate's.", "conduction_offset_eV": "The film's conduction edge less the substrate's.", "work_of_separation_J_per_m2": "The energy to part the interface into two relaxed slabs, with the film still strained.", "shortest_distance_across_A": "The shortest distance between an atom of the substrate and one of the film.", "interface_dipole_eV": "How far joining raises the film's levels against the substrate's, from where a common vacuum level puts them."}, "search": ["the learned potential PET-MAD, with D3's dispersion, relaxed 32 placings of 2 pairs of endings, and has a work of separation of 0.21 J/m² for this one", "GeO₂ ends, before relaxing and in one cell of its face, in O, Ge at 0.4 Å, O at 0.7 Å, O at 1.7 Å", "MgPSe₃ ends, before relaxing and in one cell of its face, in Se₃, P at 0.6 Å, Mg₂ at 1.7 Å, P at 2.8 Å"], "other_endings": null, "bonding": "shortest distance across 3.14 Å (Se–O, the film's atom first); contacts within 1.17 times their covalent radii and 0.7 Å of both atoms' shortest: none", "structure": {"cell_A": [[0.0, 11.301, 0.0], [-9.855, -5.651, 0.0], [0.0, 0.0, 53.76]], "symbols": "O O Ge Ge O O O Ge O O O Ge Ge O O O Ge O O O Ge Ge O O O Ge O O O Ge Ge O O O Ge O O O Ge Ge O O O Ge O O O Ge Ge O O O Ge O O O Ge Ge O O O Ge O O O Ge Ge O O O Ge O O O Ge Ge O O O Ge O O O Ge Ge O O O Ge O O O Ge Ge O O O Ge O O O Ge Ge O O O Ge O O O Ge Ge O O O Ge O O O Ge Ge O O O Ge O O O Ge Ge O O O Ge O O O Ge Ge O O O Ge O O O Ge Ge O O O Ge O O O Ge Ge O O O Ge O O O Ge Ge O O O Ge O O O Ge Ge O O O Ge O Se Se Se P Mg Mg P Se Se Se Se Se Se P Mg Mg P Se Se Se Se Se Se P Mg Mg P Se Se Se Se Se Se P Mg Mg P Se Se Se Se Se Se P Mg Mg P Se Se Se Se Se Se P Mg Mg P Se Se Se Se Se Se P Mg Mg P Se Se Se Se Se Se P Mg Mg P Se Se Se Se Se Se P Mg Mg P Se Se Se", "substrate_atoms": 180, "positions_from_the_learned_potential_A": [[-3.64, 1.76, 7.18], [-3.05, 4.44, 7.58], [-1.57, 4.08, 8.32], [-3.81, 0.38, 8.06], [-0.53, 5.41, 8.43], [-1.14, 2.59, 9.01], [-3.1, 0.46, 9.74], [-2.22, 1.86, 10.23], [-3.2, 3.27, 10.6], [-1.17, 1.38, 11.54], [-0.55, 4.26, 11.9], [-3.83, 3.77, 12.15], [-1.36, 0.0, 12.6], [-3.02, 5.16, 12.83], [-3.63, 2.37, 13.18], [-0.74, 0.49, 14.15], [-4.66, 1.88, 14.5], [-0.74, 3.28, 14.85], [-3.63, 1.4, 15.82], [-3.02, 4.26, 16.17], [-1.36, 3.77, 16.41], [-3.83, -0.0, 16.86], [-0.56, 5.16, 17.1], [-1.17, 2.37, 17.45], [-3.2, 0.49, 18.42], [-2.2, 1.88, 18.77], [-3.2, 3.28, 19.12], [-1.17, 1.4, 20.09], [-0.56, 4.26, 20.44], [-3.83, 3.77, 20.67], [-1.36, 0.0, 21.13], [-3.02, 5.16, 21.37], [-3.63, 2.37, 21.72], [-0.76, 0.52, 22.69], [-4.73, 1.94, 23.01], [-0.84, 3.37, 23.15], [-3.92, 1.56, 24.49], [-3.15, 4.45, 24.53], [-1.52, 3.86, 24.66], [-3.99, -0.86, 26.04], [-0.73, 5.1, 25.6], [-1.54, 2.4, 25.68], [-3.32, 0.47, 26.95], [-3.19, 1.94, 26.03], [-3.87, 3.27, 26.95], [-3.64, 7.41, 7.18], [-3.05, -1.21, 7.58], [-1.57, 9.73, 8.32], [-3.81, 6.03, 8.06], [-0.53, -0.24, 8.43], [-1.14, 8.24, 9.01], [-3.1, 6.11, 9.74], [-2.22, 7.51, 10.23], [-3.2, 8.92, 10.6], [-1.17, 7.03, 11.54], [-0.55, 9.92, 11.9], [-3.83, -1.88, 12.15], [-1.36, 5.65, 12.6], [-3.02, -0.49, 12.83], [-3.63, 8.02, 13.18], [-0.74, 6.14, 14.15], [-4.66, 7.53, 14.5], [-0.74, 8.93, 14.85], [-3.63, 7.05, 15.82], [-3.02, -1.4, 16.17], [-1.36, 9.42, 16.41], [-3.83, 5.65, 16.86], [-0.56, 10.81, 17.1], [-1.17, 8.02, 17.45], [-3.2, 6.14, 18.42], [-2.2, 7.53, 18.77], [-3.2, 8.93, 19.12], [-1.17, 7.05, 20.09], [-0.56, 9.91, 20.44], [-3.83, -1.88, 20.67], [-1.36, 5.65, 21.13], [-3.02, -0.49, 21.37], [-3.63, 8.02, 21.72], [-0.75, 6.16, 22.69], [-4.73, 7.59, 23.01], [-0.85, 9.0, 23.15], [-3.94, 7.21, 24.5], [-3.17, -1.22, 24.51], [-1.54, 9.47, 24.66], [-4.0, 4.78, 26.06], [-0.74, 10.74, 25.56], [-1.58, 8.04, 25.7], [-3.4, 6.13, 26.99], [-3.23, 7.6, 26.05], [-3.9, 8.95, 26.96], [-8.57, -3.9, 7.18], [-7.98, -1.21, 7.58], [-6.49, -1.57, 8.32], [-8.73, 6.03, 8.06], [-5.45, -0.24, 8.43], [-6.06, -3.07, 9.01], [-8.03, 6.11, 9.74], [-7.14, -3.79, 10.23], [-8.13, -2.38, 10.6], [-6.1, 7.03, 11.54], [-5.48, -1.39, 11.9], [-8.76, -1.88, 12.15], [-6.29, 5.65, 12.6], [-7.95, -0.49, 12.83], [-8.56, -3.28, 13.18], [-5.66, 6.14, 14.15], [-9.59, -3.77, 14.5], [-5.66, -2.37, 14.85], [-8.56, -4.26, 15.82], [-7.95, -1.4, 16.17], [-6.29, -1.88, 16.41], [-8.75, 5.65, 16.86], [-5.49, -0.49, 17.1], [-6.1, -3.28, 17.45], [-8.13, 6.14, 18.42], [-7.13, -3.77, 18.77], [-8.13, -2.37, 19.12], [-6.1, 7.05, 20.09], [-5.49, -1.4, 20.44], [-8.75, -1.88, 20.67], [-6.29, 5.65, 21.13], [-7.95, -0.49, 21.37], [-8.56, -3.28, 21.72], [-5.68, 6.17, 22.68], [-9.67, -3.7, 23.0], [-5.78, -2.29, 23.18], [-8.84, -4.07, 24.47], [-8.08, -1.19, 24.55], [-6.45, -1.8, 24.69], [-8.95, 4.8, 26.01], [-5.64, -0.56, 25.62], [-6.51, -3.24, 25.73], [-8.34, 6.14, 26.94], [-8.17, -3.69, 26.04], [-8.86, -2.36, 26.96], [-8.57, 1.76, 7.18], [-7.98, 4.44, 7.58], [-6.49, 4.08, 8.32], [-8.73, 0.38, 8.06], [-5.45, 5.41, 8.43], [-6.06, 2.59, 9.01], [-8.03, 0.46, 9.74], [-7.14, 1.86, 10.23], [-8.13, 3.27, 10.6], [-6.1, 1.38, 11.54], [-5.48, 4.26, 11.9], [-8.76, 3.77, 12.15], [-6.29, 0.0, 12.6], [-7.95, 5.16, 12.83], [-8.56, 2.37, 13.18], [-5.66, 0.49, 14.15], [-9.59, 1.88, 14.5], [-5.66, 3.28, 14.85], [-8.56, 1.4, 15.82], [-7.95, 4.26, 16.17], [-6.29, 3.77, 16.41], [-8.75, 0.0, 16.86], [-5.49, 5.16, 17.1], [-6.1, 2.37, 17.45], [-8.13, 0.49, 18.42], [-7.13, 1.88, 18.77], [-8.13, 3.28, 19.12], [-6.1, 1.4, 20.09], [-5.49, 4.26, 20.44], [-8.75, 3.77, 20.67], [-6.29, 0.0, 21.13], [-7.95, 5.16, 21.37], [-8.56, 2.37, 21.72], [-5.68, 0.51, 22.69], [-9.66, 1.93, 23.01], [-5.76, 3.35, 23.18], [-8.86, 1.57, 24.5], [-8.08, 4.44, 24.52], [-6.45, 3.83, 24.69], [-8.94, -0.85, 26.06], [-5.65, 5.07, 25.62], [-6.51, 2.4, 25.73], [-8.34, 0.5, 27.0], [-8.17, 1.96, 26.06], [-8.86, 3.31, 26.95], [-2.36, 8.03, 46.58], [-5.57, -1.44, 46.58], [-2.38, 0.41, 46.57], [-3.44, -1.43, 46.0], [-0.15, 0.46, 44.9], [-3.44, 2.34, 44.88], [-3.44, -1.43, 43.79], [-4.51, 0.4, 43.21], [-1.31, 9.89, 43.21], [-4.49, 8.03, 43.2], [-2.37, 0.5, 39.95], [-8.86, -3.33, 39.95], [-8.96, 4.18, 39.95], [-3.45, 2.34, 39.37], [-3.45, -1.43, 38.28], [-0.16, 0.45, 38.26], [-0.16, 7.99, 37.16], [-1.24, 9.82, 36.58], [-4.6, 8.0, 36.58], [-4.51, 0.49, 36.58], [-8.97, 4.28, 33.35], [-2.31, 0.45, 33.33], [-8.99, -3.34, 33.36], [-0.18, 0.46, 32.76], [-0.16, 8.0, 31.62], [-3.44, -1.42, 31.62], [-0.15, 0.46, 30.55], [-1.22, 2.3, 29.94], [-7.86, 6.12, 30.05], [-1.2, 9.93, 29.94], [-5.65, 2.38, 46.58], [-8.85, 4.21, 46.58], [-5.66, 6.06, 46.57], [-6.72, 4.22, 46.0], [-3.44, 6.11, 44.9], [-6.72, -3.31, 44.88], [-6.72, 4.22, 43.79], [-7.8, 6.06, 43.21], [-4.59, 4.24, 43.21], [-7.78, 2.37, 43.2], [-5.66, 6.15, 39.95], [-2.29, 7.97, 39.95], [-2.39, 4.18, 39.95], [-6.73, -3.31, 39.37], [-6.73, 4.22, 38.28], [-3.45, 6.1, 38.26], [-3.45, 2.34, 37.16], [-4.52, 4.17, 36.58], [-7.89, 2.35, 36.58], [-7.79, 6.14, 36.58], [-2.36, 4.27, 33.33], [-5.56, 6.1, 33.38], [-2.38, 7.96, 33.33], [-3.44, 6.11, 32.77], [-3.44, 2.35, 31.62], [-6.73, 4.23, 31.68], [-3.46, 6.12, 30.56], [-4.54, 7.95, 30.0], [-1.33, 6.12, 29.95], [-4.53, 4.29, 29.99], [-8.93, -3.27, 46.58], [-2.28, 4.21, 46.58], [-8.95, 0.41, 46.57], [-0.15, 4.22, 46.0], [-6.72, 0.46, 44.9], [-0.15, 7.99, 44.88], [-0.15, 4.22, 43.79], [-1.23, 6.06, 43.21], [-7.88, -1.41, 43.21], [-1.21, 2.37, 43.2], [-8.94, 0.5, 39.95], [-5.58, 2.32, 39.95], [-5.67, -1.47, 39.95], [-0.16, 7.99, 39.37], [-0.16, 4.22, 38.28], [-6.73, 0.45, 38.26], [-6.73, -3.32, 37.16], [-7.81, -1.48, 36.58], [-1.32, 2.35, 36.58], [-1.22, 6.14, 36.58], [-5.65, -1.37, 33.36], [-8.87, 0.46, 33.34], [-5.66, 2.31, 33.36], [-6.73, 0.46, 32.78], [-6.73, -3.3, 31.7], [-0.16, 4.24, 31.62], [-6.73, 0.46, 30.58], [-7.78, 2.3, 29.99], [-4.62, 0.46, 29.97], [-7.78, -1.38, 29.99]], "relaxed_positions_A": [[-3.64, 1.76, 7.18], [-3.05, 4.44, 7.58], [-1.57, 4.08, 8.32], [-3.81, 0.38, 8.06], [-0.53, 5.41, 8.43], [-1.14, 2.59, 9.01], [-3.1, 0.46, 9.74], [-2.22, 1.86, 10.23], [-3.2, 3.27, 10.6], [-1.17, 1.38, 11.54], [-0.55, 4.26, 11.9], [-3.83, 3.77, 12.15], [-1.36, 0.0, 12.6], [-3.02, 5.16, 12.83], [-3.63, 2.37, 13.18], [-0.74, 0.49, 14.15], [-4.66, 1.88, 14.5], [-0.74, 3.28, 14.85], [-3.63, 1.4, 15.82], [-3.02, 4.26, 16.17], [-1.36, 3.77, 16.41], [-3.83, 0.0, 16.86], [-0.56, 5.16, 17.1], [-1.17, 2.37, 17.45], [-3.2, 0.49, 18.42], [-2.2, 1.88, 18.77], [-3.2, 3.28, 19.12], [-1.17, 1.4, 20.09], [-0.56, 4.26, 20.44], [-3.83, 3.77, 20.67], [-1.36, 0.0, 21.13], [-3.02, 5.16, 21.37], [-3.63, 2.37, 21.72], [-0.76, 0.52, 22.68], [-4.73, 1.94, 23.01], [-0.84, 3.37, 23.14], [-3.9, 1.54, 24.48], [-3.17, 4.45, 24.51], [-1.53, 3.87, 24.65], [-4.0, -0.85, 26.02], [-0.73, 5.11, 25.57], [-1.54, 2.4, 25.65], [-3.31, 0.47, 26.93], [-3.18, 1.94, 26.03], [-3.88, 3.27, 26.93], [-3.64, 7.41, 7.18], [-3.05, -1.21, 7.58], [-1.57, 9.73, 8.32], [-3.81, 6.03, 8.06], [-0.53, -0.24, 8.43], [-1.14, 8.24, 9.01], [-3.1, 6.11, 9.74], [-2.22, 7.51, 10.23], [-3.2, 8.92, 10.6], [-1.17, 7.03, 11.54], [-0.55, 9.92, 11.9], [-3.83, -1.88, 12.15], [-1.36, 5.65, 12.6], [-3.02, -0.49, 12.83], [-3.63, 8.02, 13.18], [-0.74, 6.14, 14.15], [-4.66, 7.53, 14.5], [-0.74, 8.93, 14.85], [-3.63, 7.05, 15.82], [-3.02, -1.4, 16.17], [-1.36, 9.42, 16.41], [-3.83, 5.65, 16.86], [-0.56, 10.81, 17.1], [-1.17, 8.02, 17.45], [-3.2, 6.14, 18.42], [-2.2, 7.53, 18.77], [-3.2, 8.93, 19.12], [-1.17, 7.05, 20.09], [-0.56, 9.91, 20.44], [-3.83, -1.88, 20.67], [-1.36, 5.65, 21.13], [-3.02, -0.49, 21.37], [-3.63, 8.02, 21.72], [-0.75, 6.16, 22.68], [-4.73, 7.6, 23.01], [-0.85, 9.0, 23.14], [-3.92, 7.2, 24.49], [-3.18, -1.23, 24.48], [-1.55, 9.48, 24.64], [-4.0, 4.79, 26.04], [-0.75, 10.75, 25.53], [-1.57, 8.04, 25.68], [-3.38, 6.13, 26.96], [-3.22, 7.6, 26.05], [-3.9, 8.95, 26.93], [-8.57, -3.9, 7.18], [-7.98, -1.21, 7.58], [-6.49, -1.57, 8.32], [-8.73, 6.03, 8.06], [-5.45, -0.24, 8.43], [-6.06, -3.07, 9.01], [-8.03, 6.11, 9.74], [-7.14, -3.79, 10.23], [-8.13, -2.38, 10.6], [-6.1, 7.03, 11.54], [-5.48, -1.39, 11.9], [-8.76, -1.88, 12.15], [-6.29, 5.65, 12.6], [-7.95, -0.49, 12.83], [-8.56, -3.28, 13.18], [-5.66, 6.14, 14.15], [-9.59, -3.77, 14.5], [-5.66, -2.37, 14.85], [-8.56, -4.26, 15.82], [-7.95, -1.4, 16.17], [-6.29, -1.88, 16.41], [-8.75, 5.65, 16.86], [-5.49, -0.49, 17.1], [-6.1, -3.28, 17.45], [-8.13, 6.14, 18.42], [-7.13, -3.77, 18.77], [-8.13, -2.37, 19.12], [-6.1, 7.05, 20.09], [-5.49, -1.4, 20.44], [-8.75, -1.88, 20.67], [-6.29, 5.65, 21.13], [-7.95, -0.49, 21.37], [-8.56, -3.28, 21.72], [-5.68, 6.17, 22.68], [-9.66, -3.7, 23.01], [-5.78, -2.29, 23.17], [-8.82, -4.09, 24.46], [-8.09, -1.2, 24.53], [-6.46, -1.8, 24.68], [-8.96, 4.8, 26.0], [-5.65, -0.55, 25.59], [-6.5, -3.24, 25.72], [-8.34, 6.13, 26.93], [-8.16, -3.69, 26.04], [-8.87, -2.36, 26.94], [-8.57, 1.76, 7.18], [-7.98, 4.44, 7.58], [-6.49, 4.08, 8.32], [-8.73, 0.38, 8.06], [-5.45, 5.41, 8.43], [-6.06, 2.59, 9.01], [-8.03, 0.46, 9.74], [-7.14, 1.86, 10.23], [-8.13, 3.27, 10.6], [-6.1, 1.38, 11.54], [-5.48, 4.26, 11.9], [-8.76, 3.77, 12.15], [-6.29, 0.0, 12.6], [-7.95, 5.16, 12.83], [-8.56, 2.37, 13.18], [-5.66, 0.49, 14.15], [-9.59, 1.88, 14.5], [-5.66, 3.28, 14.85], [-8.56, 1.4, 15.82], [-7.95, 4.26, 16.17], [-6.29, 3.77, 16.41], [-8.75, 0.0, 16.86], [-5.49, 5.16, 17.1], [-6.1, 2.37, 17.45], [-8.13, 0.49, 18.42], [-7.13, 1.88, 18.77], [-8.13, 3.28, 19.12], [-6.1, 1.4, 20.09], [-5.49, 4.26, 20.44], [-8.75, 3.77, 20.67], [-6.29, 0.0, 21.13], [-7.95, 5.16, 21.37], [-8.56, 2.37, 21.72], [-5.68, 0.51, 22.68], [-9.65, 1.94, 23.01], [-5.77, 3.35, 23.17], [-8.83, 1.56, 24.49], [-8.09, 4.44, 24.5], [-6.46, 3.83, 24.68], [-8.95, -0.85, 26.04], [-5.65, 5.08, 25.6], [-6.51, 2.4, 25.72], [-8.33, 0.49, 26.98], [-8.17, 1.96, 26.06], [-8.88, 3.31, 26.92], [-2.35, 8.05, 46.63], [-5.56, -1.42, 46.63], [-2.36, 0.43, 46.63], [-3.43, -1.42, 46.05], [-0.14, 0.47, 44.95], [-3.43, 2.35, 44.93], [-3.42, -1.41, 43.84], [-4.5, 0.42, 43.26], [-1.29, 9.91, 43.26], [-4.48, 8.04, 43.26], [-2.36, 0.51, 40.01], [-8.85, -3.31, 40.01], [-8.94, 4.2, 40.01], [-3.44, 2.35, 39.43], [-3.43, -1.42, 38.33], [-0.15, 0.47, 38.31], [-0.15, 8.0, 37.22], [-1.23, 9.84, 36.63], [-4.59, 8.01, 36.64], [-4.49, 0.51, 36.64], [-8.96, 4.28, 33.34], [-2.31, 0.45, 33.32], [-8.99, -3.33, 33.35], [-0.18, 0.47, 32.75], [-0.16, 8.0, 31.64], [-3.44, -1.42, 31.62], [-0.15, 0.47, 30.54], [-1.22, 2.3, 29.92], [-7.86, 6.13, 30.03], [-1.2, 9.93, 29.92], [-5.64, 2.4, 46.63], [-8.84, 4.23, 46.63], [-5.65, 6.08, 46.63], [-6.71, 4.23, 46.05], [-3.42, 6.12, 44.95], [-6.71, -3.3, 44.93], [-6.71, 4.24, 43.84], [-7.79, 6.07, 43.26], [-4.58, 4.26, 43.26], [-7.77, 2.39, 43.26], [-5.65, 6.16, 40.01], [-2.28, 7.99, 40.01], [-2.37, 4.2, 40.01], [-6.72, -3.3, 39.43], [-6.72, 4.24, 38.33], [-3.44, 6.12, 38.31], [-3.44, 2.35, 37.22], [-4.51, 4.19, 36.63], [-7.87, 2.36, 36.64], [-7.78, 6.16, 36.64], [-2.35, 4.28, 33.33], [-5.56, 6.1, 33.37], [-2.38, 7.97, 33.33], [-3.43, 6.12, 32.76], [-3.44, 2.35, 31.64], [-6.73, 4.23, 31.68], [-3.46, 6.12, 30.54], [-4.54, 7.95, 29.98], [-1.33, 6.13, 29.93], [-4.53, 4.28, 29.97], [-8.92, -3.25, 46.63], [-2.27, 4.23, 46.63], [-8.93, 0.43, 46.63], [-0.14, 4.23, 46.05], [-6.71, 0.47, 44.95], [-0.14, 8.0, 44.93], [-0.14, 4.24, 43.84], [-1.22, 6.07, 43.26], [-7.86, -1.4, 43.26], [-1.2, 2.39, 43.26], [-8.93, 0.51, 40.01], [-5.57, 2.34, 40.01], [-5.66, -1.45, 40.01], [-0.15, 8.0, 39.43], [-0.15, 4.24, 38.33], [-6.72, 0.47, 38.31], [-6.72, -3.3, 37.22], [-7.8, -1.46, 36.63], [-1.3, 2.36, 36.64], [-1.21, 6.16, 36.64], [-5.64, -1.36, 33.36], [-8.86, 0.45, 33.34], [-5.67, 2.31, 33.35], [-6.73, 0.47, 32.77], [-6.73, -3.3, 31.71], [-0.16, 4.24, 31.61], [-6.73, 0.46, 30.56], [-7.79, 2.3, 29.96], [-4.61, 0.47, 29.95], [-7.78, -1.38, 29.97]], "largest_force_eV_per_A": 0.02}, "notes_on_the_results": {"warnings": ["Alone, the slab of GeO₂ has states deep in its gap, as a face that isn't fully reconstructed does. Its bare levels, the dipole and the work may therefore be far from a real surface's, and so may the line-up where the crystals hardly bond.", "The joined cell has rearranged, moving an atom of Ge in GeO₂ by 1.6 Å, and another search could end elsewhere.", "Alone, the slab of GeO₂ has rearranged, moving an atom of Ge by 1.6 Å, much as in the joined cell. Its bare levels are that slab's, and the work is measured against it.", "The comparison with measurements ranked the pairs of endings by their works of separation less the learned potential's costs of cutting their faces, and wasn't repeated with this ranking."], "why_null": "Values of other_endings that aren't known to be sound are left out."}, "run_times": ["structure search with the learned potential PET-MAD and D3 (270 atoms): 1,154 s on 16 vCPUs (AMD EPYC).", "r²SCAN+rVV10 potentials and edges of a bulk crystal in our DFT code, 2 runs (9 to 10 atoms): 4 to 7 s each on 16 vCPUs (AMD EPYC).", "HSE06 band edges of a bulk crystal in our DFT code, 2 runs (9 to 10 atoms): 9 to 19 s each on 16 vCPUs (AMD EPYC, Intel Xeon).", "r²SCAN+rVV10 relaxation of a slab in our DFT code, 5 runs (90 to 270 atoms): 72 to 1,602 s each on 16 vCPUs (AMD EPYC).", "r²SCAN+rVV10 single point of a slab in our DFT code, 5 runs (90 to 270 atoms): 38 to 272 s each on 16 vCPUs (AMD EPYC).", "r²SCAN+rVV10 single points of two or three slabs that differ in their far faces, for the ranking, in our DFT code (45 to 54 atoms): 182 s on 16 vCPUs (Intel Xeon).", "HSE06 band edges of GeO₂, at listed points and over the zone, in our DFT code (9 atoms): 12 s on 16 vCPUs (Intel Xeon).", "HSE06 band edges of MgPSe₃, at listed points and over the zone, in our DFT code (10 atoms): 19 s on 16 vCPUs (AMD EPYC)."]}